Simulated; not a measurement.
{"material": "I-42m Cu₂CdSiTe₄(001) on F-43m ZnTe(100)", "family": "junctions of semiconductors and insulators", "design": {"substrate": "ZnTe", "film": "Cu2CdSiTe4", "fit": 1}, "method": "One abrupt interface between two stoichiometric slabs in vacuum, at 0 K, with the film strained to the substrate. Indices are on the axes of each space group's standard setting. Each crystal was relaxed beforehand in r²SCAN+rVV10 in VASP. The learned potential PET-MAD ranked its faces and endings, and with D3 chose the arrangement, and but for magnetic metals and some other magnets set the film's thinning and inner displacements and each slab's far face, which DFT holds as they are. r²SCAN+rVV10 in our DFT code (PAW, 480 eV, dipole correction) relaxed up to 6 Å on each side of the interface, and the same atoms of each slab alone, for up to three pairs of endings. The values are those of the pair with the highest work of separation less the cost of its two cuts, which is the potential's less what the bare slabs gain in DFT. Band edges are those of the unstrained bulk crystals in HSE06, plus any spin–orbit shift from r²SCAN in VASP, lined up by the atoms' potentials in each slab's middle, and followed to the interface along any field there.", "check_against_measurements": {"summary": "The valence offsets were compared with published measurements on 103 pairs, whatever face was measured, and the conduction offsets on 40, many of them derived from measured gaps. They were 0.91 and 0.93 eV off (root mean square). Half of the valence offsets were within 0.38 eV, but 19 missed by over 1 eV, and the worst by 3.9 eV. Sorted afterwards, those with a face that is said to be made neutral by a partly filled plane, or with a warning of a field, did no better than predicting no change, and those with a gap of over 6 eV were about 1.2 eV off. The work and the dipole are unchecked. About a fifth of the library was added after this comparison: most of its magnets, ordered alloys and semimetals, every crystal of over 24 atoms, and those with Pr, Nd or a noble gas.", "properties": {"valence offset": {"bar": "missed, with a mean error in a change of 0.92 eV, against a bar of 0.35 and 1.76 for predicting no change", "least_change_taken_as_resolved": "0.95 eV"}, "conduction offset": {"bar": "missed, with a mean error in a change of 0.70 eV, against a bar of 0.35 and 1.42 for predicting no change", "least_change_taken_as_resolved": "0.95 eV"}}}, "warnings": ["Nothing tests how far the two crystals would react in time, or whether this interface could be grown. Other faces, endings or oxygen contents can give very different values."], "caution": "Some of these results are doubtful; see the notes after them.", "substrate": {"formula": "ZnTe", "space_group": "F-43m", "lattice_lengths_A": [6.085, 6.085, 6.085], "face": "(100)", "cells_in_the_ending": 2, "outer_planes_before_relaxing": "Zn, Te₂ at 1.5 Å", "on_the_relaxed_bare_face": "each element's outermost atom lies at a depth of 0.0 Å for Zn and 0.0 Å for Te", "hse06_gap_eV": 2.03, "r2scan_rvv10_gap_without_spin_orbit_coupling_eV": 1.83, "spin_orbit_coupling_included": true, "bare_ionisation_energy_eV": 5.19, "bare_electron_affinity_eV": 3.15}, "film": {"formula": "Cu2CdSiTe4", "space_group": "I-42m", "lattice_lengths_A": [6.119, 6.119, 11.788], "face": "(001)", "cells_in_the_ending": 1, "outer_planes_before_relaxing": "Cu, Te₂ at 1.4 Å, CdSi at 2.9 Å (the cut goes through a plane of Cu₂, and leaves it partly filled, with Cu)", "on_the_relaxed_bare_face": "each element's outermost atom lies at a depth of 0.0 Å for Cu, 0.0 Å for Te, 1.6 Å for Cd and 1.7 Å for Si", "note": "The lattice lengths are the unstrained crystal's, and the bare levels the strained film's.", "hse06_gap_eV": 1.14, "r2scan_rvv10_gap_without_spin_orbit_coupling_eV": 0.75, "spin_orbit_coupling_included": true, "bare_ionisation_energy_eV": 4.84, "bare_electron_affinity_eV": 3.7}, "fit": "1 cell of Cu₂CdSiTe₄(001) on 2 of ZnTe(100), with [100] along [001], in 37.0 Å² and 56 atoms; the film is strained by −0.5% and −0.5% in the plane and +0.8% along its normal", "values": {"valence_offset_eV": -0.33, "conduction_offset_eV": -1.23, "work_of_separation_J_per_m2": 0.91, "shortest_distance_across_A": 2.54, "interface_dipole_eV": -0.68, "alignment": "staggered (type II), with the lower conduction edge in Cu₂CdSiTe₄ and the higher valence edge in ZnTe"}, "standard_errors": {}, "definitions": {"valence_offset_eV": "The film's valence edge less the substrate's.", "conduction_offset_eV": "The film's conduction edge less the substrate's.", "work_of_separation_J_per_m2": "The energy to part the interface into two relaxed slabs, with the film still strained.", "shortest_distance_across_A": "The shortest distance between an atom of the substrate and one of the film.", "interface_dipole_eV": "How far joining raises the film's levels against the substrate's, from where a common vacuum level puts them."}, "search": ["the learned potential PET-MAD, with D3's dispersion, relaxed 32 placings of 2 pairs of endings, and has a work of separation of 0.94 J/m² for this one", "ZnTe(100) is made neutral by a partly filled outer plane, and ends, before relaxing and in 2 cells of its face, in Zn, Te₂ at 1.5 Å", "Cu₂CdSiTe₄ ends, before relaxing and in one cell of its face, in Cu, Te₂ at 1.4 Å, CdSi at 2.9 Å (the cut goes through a plane of Cu₂, and leaves it partly filled, with Cu)"], "other_endings": ["in the same DFT with ZnTe ending in Te, Zn₂ at 1.5 Å, which ranks 0.84 J/m² behind: valence offset +1.78 eV, conduction offset +0.88 eV, dipole +0.45 eV and work of separation 0.30 J/m², with a bare ionisation energy of 6.17 eV for ZnTe and Cu–Te nearest across (its joined cell's furthest atom, of Cu, moved 0.79 Å; less sure, for charge in r²SCAN's own bands and a rearranged bare slab)"], "bonding": "shortest distance across 2.54 Å (Cu–Te, the film's atom first); contacts within 1.17 times their covalent radii and 0.7 Å of both atoms' shortest: Cu–Te 5.4 per nm² at 2.54 Å, Te–Zn 5.4 per nm² at 2.70 Å", "structure": {"cell_A": [[4.303, 4.303, 0.0], [-4.303, 4.303, 0.0], [0.0, 0.0, 53.76]], "symbols": "Zn Te Te Zn Zn Te Te Zn Zn Te Te Zn Zn Te Te Zn Zn Te Te Zn Zn Te Te Zn Cu Te Te Cd Si Te Te Cu Cu Te Te Cd Si Te Te Cu Cu Te Te Cd Si Te Te Cu Cu Te Te Cd Si Te Te Cu", "substrate_atoms": 24, "positions_from_the_learned_potential_A": [[-0.0, 0.01, 7.26], [0.0, 6.18, 7.3], [0.0, 2.44, 7.3], [-2.15, 6.45, 8.89], [-2.15, 2.15, 8.9], [-2.16, 4.3, 10.43], [2.17, 4.3, 10.43], [-4.3, 4.3, 11.96], [0.0, 4.3, 11.96], [0.0, 6.45, 13.48], [0.0, 2.15, 13.48], [2.15, 2.15, 15.0], [-2.15, 2.15, 15.0], [-2.15, 4.3, 16.52], [2.15, 4.3, 16.52], [-4.3, 4.3, 18.04], [0.0, 4.3, 18.04], [0.02, 6.45, 19.56], [-0.02, 2.15, 19.56], [-2.15, 6.45, 21.03], [2.15, 6.45, 21.11], [-2.21, 4.34, 22.59], [2.2, 4.25, 22.59], [-0.01, 4.3, 23.94], [-0.0, 4.28, 46.5], [-2.41, 4.52, 46.5], [2.4, 4.04, 46.49], [2.15, 6.44, 44.96], [-2.16, 6.43, 44.85], [0.15, 2.15, 43.27], [-0.16, 6.43, 43.28], [-0.01, 8.59, 41.91], [-0.01, 4.29, 41.91], [2.14, 4.46, 40.54], [-2.16, 4.11, 40.54], [-2.15, 6.43, 38.94], [2.15, 6.43, 38.94], [0.17, 6.44, 37.34], [-0.18, 2.14, 37.34], [-0.01, 4.28, 35.97], [-0.01, 8.59, 35.97], [-2.16, 4.46, 34.6], [2.14, 4.11, 34.61], [2.15, 6.43, 33.0], [-2.16, 6.43, 33.0], [0.17, 2.13, 31.4], [-0.18, 6.44, 31.41], [-0.01, 8.59, 30.03], [-0.01, 4.29, 30.03], [2.14, 4.49, 28.67], [-2.16, 4.09, 28.67], [-2.16, 6.44, 27.14], [2.15, 6.44, 27.04], [0.12, 6.49, 25.49], [-0.13, 2.1, 25.49], [-0.0, 8.6, 24.04]], "relaxed_positions_A": [[-0.0, 0.01, 7.26], [0.0, 6.18, 7.3], [0.0, 2.44, 7.3], [-2.15, 6.45, 8.89], [-2.15, 2.15, 8.9], [-2.16, 4.3, 10.43], [2.17, 4.3, 10.43], [-4.3, 4.3, 11.96], [0.0, 4.3, 11.96], [0.0, 6.45, 13.48], [0.0, 2.15, 13.48], [2.15, 2.15, 15.0], [-2.15, 2.15, 15.0], [-2.15, 4.3, 16.52], [2.15, 4.3, 16.52], [-4.3, 4.3, 18.04], [0.0, 4.3, 18.04], [0.02, 6.45, 19.56], [-0.02, 2.15, 19.56], [-2.15, 6.45, 21.02], [2.15, 6.45, 21.12], [-2.21, 4.35, 22.6], [2.21, 4.25, 22.6], [-0.0, 4.3, 23.93], [-0.0, 4.29, 46.52], [-2.4, 4.53, 46.51], [2.4, 4.05, 46.51], [2.15, 6.44, 44.97], [-2.16, 6.44, 44.86], [0.15, 2.16, 43.29], [-0.16, 6.43, 43.29], [-0.01, 8.6, 41.92], [-0.01, 4.3, 41.93], [2.14, 4.46, 40.55], [-2.16, 4.12, 40.56], [-2.15, 6.44, 38.96], [2.15, 6.44, 38.96], [0.17, 6.44, 37.35], [-0.18, 2.14, 37.36], [-0.01, 4.29, 35.99], [-0.01, 8.6, 35.99], [-2.16, 4.46, 34.62], [2.14, 4.12, 34.62], [2.15, 6.44, 33.02], [-2.15, 6.44, 33.02], [0.17, 2.14, 31.41], [-0.18, 6.45, 31.42], [-0.01, 8.6, 30.05], [-0.01, 4.3, 30.05], [2.15, 4.49, 28.68], [-2.16, 4.1, 28.68], [-2.16, 6.45, 27.14], [2.15, 6.45, 27.05], [0.12, 6.49, 25.5], [-0.13, 2.1, 25.5], [-0.0, 8.6, 24.04]], "largest_force_eV_per_A": 0.021}, "notes_on_the_results": {"known_limit": "Our DFT code often warns that a k-mesh, which is shifted off Γ, lacks the crystal's symmetry. For 107 bulk crystals with that warning, the HSE06 gaps were within 0.1 eV of VASP's. Its effect on the slabs is untested. ", "warnings": ["ZnTe's bare levels, and so the dipole, are those of its partly filled plane, and may be far from a real surface's. So may the line-up, where the crystals hardly bond.", "Cu₂CdSiTe₄'s bare levels, and so the dipole, are those of its partly filled plane, and may be far from a real surface's. So may the line-up, where the crystals hardly bond.", "Alone, the slab of ZnTe has rearranged, moving an atom of Zn by 1.4 Å. Its bare levels are that slab's, and the work is measured against it.", "Alone, the slab of Cu₂CdSiTe₄ has rearranged, moving an atom of Cu by 1.3 Å. Its bare levels are that slab's, and the work is measured against it."]}, "run_times": ["structure search with the learned potential PET-MAD and D3 (56 atoms): 108 s on 16 vCPUs (Intel Xeon).", "r²SCAN+rVV10 potentials and edges of a bulk crystal in our DFT code, 2 runs (2 to 8 atoms): 4 to 8 s each on 16 vCPUs (AMD EPYC).", "HSE06 band edges of a bulk crystal in our DFT code, 2 runs (2 to 8 atoms): 15 to 26 s each on 16 vCPUs (AMD EPYC, Intel Xeon).", "r²SCAN+rVV10 relaxation of a slab in our DFT code, 5 runs (24 to 56 atoms): 22 to 135 s each on 16 vCPUs (AMD EPYC, Intel Xeon).", "r²SCAN+rVV10 single point of a slab in our DFT code, 5 runs (24 to 56 atoms): 12 to 123 s each on 16 vCPUs (AMD EPYC, Intel Xeon)."]}